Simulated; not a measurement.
{"property": "how strain changes a point defect's energies", "host": "monoclinic HfO2", "formula": "HfO2", "defect": "Lu on a site of Hf paired with S on a site of O", "symbol": "Lu_Hf–S_O", "method": "Plane-wave PAW DFT, in a supercell of 144 sites with one k-point away from Γ, Gaussian smearing of 0.01 eV and no symmetry, at 0 K and without vibrations, dispersion or spin–orbit coupling. Each charge starts from its own lowest site, structure and spin, which a search of many sites, rebonded shapes and random moves had found in r²SCAN and HSE06, without strain and with an older build. HSE06 relaxed the atoms to 0.005 eV/Å without strain, and to 0.01 at each strain of the series. DD-r²SCAN and r²SCAN each moved the atoms again, without strain. Each method has its own lattice and elastic constants, and its cutoff's middle is 510 eV in HSE06, 570 eV in DD-r²SCAN and 570 eV in r²SCAN. DD-r²SCAN is a dielectric-dependent global hybrid on r²SCAN, whose 22.0% of exact exchange is the inverse of r²SCAN's optical permittivity. Each relaxed cell was searched for lower electronic states. A strained one starts from the unstrained structure and magnetic order, so another form may come lower under strain. Dipoles come from the stress less the perfect supercell's, averaged over the defect's own symmetry. Charged formation energies have Kumagai and Oba's correction, with r²SCAN's static permittivity and its slope in the strain. Their dipoles take the band edge's own slope, in place of the program's estimated offset.", "known_error": "Against measurements, and as a share of their mean size, HSE06 missed the volumes of 12 dopants in Si, Ge, GaAs and diamond by 20% on average, the pressure shifts of 16 levels in Si, Ge, GaAs and InP by 19%, and the traceless dipoles of 6 defects in Si and diamond by 26%, with every clear sign right. Most of those levels' shifts are largely the band's own. No other host was checked, and so no oxide or nitride.", "definitions": "Strain and stress are positive in tension. The conventional cell's a lies along x and its b in the plane of x and y, and tensors are listed as xx, yy, zz, yz, xz and xy. The elastic dipole is minus the formation energy's slope in the strain, with the atoms' chemical potentials fixed. The relaxation volume is that energy's slope in the pressure, where 1 Å³ is 6.24 meV/GPa. It's the crystal's change of volume at a fixed number of sites. An atom's listed neighbours are only its nearest, and may leave out bonds that are over about a tenth longer. A charged defect's values depend on where its electrons go, and have the Fermi level tied to the valence band's top unless they name the conduction band. Where a strain splits either edge, dipoles and slopes take its mean, while the series takes the highest valence state and the lowest conduction one. Under biaxial strain the crystal is a film on the named plane with a free face, and under uniaxial stress a bar along the named direction with free sides, both by linear elasticity. The values hold only for the printed form and its copies under the host's symmetry. Any form on an unlike site or along an unlike bond wasn't strained, though it can lie close in energy and have slopes of the other sign.", "notes": ["By the search it can also take the charge +5 and +7, at which it wasn't strained."], "host_crystal": {"space_group": "P2_1/c", "a_b_c_Å": {"HSE06": [5.127, 5.174, 5.302], "DD-r²SCAN": [5.102, 5.164, 5.274], "r²SCAN": [5.113, 5.182, 5.295]}, "β_in_HSE06_degrees": 99.6, "volume_per_atom_Å3": {"HSE06": 11.56, "DD-r²SCAN": 11.42, "r²SCAN": 11.53}, "bulk_modulus_GPa": {"HSE06": 209, "DD-r²SCAN": 202, "r²SCAN": 195}, "elastic_constants_in_HSE06_GPa": {"C11": 358, "C12": 180, "C13": 107, "C15": 45, "C22": 421, "C23": 174, "C25": -9, "C33": 305, "C35": 2, "C44": 97, "C46": -11, "C55": 101, "C66": 141}, "band_gap_eV": {"HSE06": 5.72, "DD-r²SCAN": 6.59, "r²SCAN": 4.59}, "gap_under_pressure_meV_per_GPa": {"HSE06": 0.4, "DD-r²SCAN": 7.8, "r²SCAN": 5.4}, "dipole_to_add_per_unit_charge_for_the_conduction_band_in_HSE06_eV": [0.9, 1.7, -2.1, 0.0, -2.7, 0.0]}, "states": [{"charge": 3, "net_spin_μB": 0, "structure_in_HSE06": {"point_group_within_0.1_Å": "1", "in_words": "One Lu has 6 O at 2.07 to 2.34 Å and 1 S at 2.80 Å, and lies 0.26 Å from a site of Hf, which in the perfect crystal has 7 neighbours at a mean 2.15 Å. One S lies between the sites, with 2 O at 1.56 to 1.59 Å. A site of O, which in the perfect crystal has 3 neighbours at a mean 2.08 Å, is empty, with 1 Lu at 2.31 Å and 2 Hf at 2.34 to 2.40 Å from its middle. The host's other largest moves are O by 0.91 Å, O by 0.59 Å and Hf by 0.47 Å.", "nearest_atoms_Å": ["Lu -0.73 0.85 -1.25", "S 0.61 -0.86 0.52", "O 0.78 -2.23 1.29", "O 0.59 -1.07 -1.03", "O -1.35 2.20 -2.70", "O 1.20 1.66 -0.79", "O -1.76 2.25 0.02", "O -1.61 -0.45 -2.84", "O -2.24 -0.46 -0.12", "Hf 2.10 1.20 1.03", "Hf -1.51 -1.57 1.52"]}, "Bader_charges_and_volumes_in_HSE06": "Lu +2.22 e and 11.7 Å³; S +1.24 e and 12.0 Å³; the perfect host's Hf +2.77 e and 9.8 Å³; the perfect host's O -1.39 e and 12.5 Å³", "elastic_dipole_eV": {"HSE06": [17.4, 22.8, 13.8, 1.0, 6.1, -1.0], "DD-r²SCAN": [16.0, 23.2, 10.4, 0.7, 6.6, -1.1], "r²SCAN": [16.2, 22.2, 10.7, 0.6, 6.1, -1.1]}, "relaxation_volume_Å3": {"HSE06": 11.7, "DD-r²SCAN": 9.4, "r²SCAN": 10.1}, "relaxation_volume_with_the_Fermi_level_at_the_conduction_band_Å3": {"HSE06": 11.9, "DD-r²SCAN": 13.1, "r²SCAN": 12.7}, "slopes_of_the_formation_energy": {"meV_per_%_of_biaxial_strain": {"(0 0 1)": {"HSE06": -254, "DD-r²SCAN": -273, "r²SCAN": -263}}, "meV_per_%_of_strain_under_uniaxial_stress": {"[1 0 0]": {"HSE06": -39, "DD-r²SCAN": -26, "r²SCAN": -34}}}}, {"charge": 1, "net_spin_μB": 0, "structure_in_HSE06": {"point_group_within_0.1_Å": "1", "in_words": "One Lu has 6 O at 2.09 to 2.28 Å and 1 S at 2.69 Å, and lies 0.26 Å from a site of Hf, which in the perfect crystal has 7 neighbours at a mean 2.15 Å. One S lies between the sites, with 1 O at 1.69 Å. A site of O, which in the perfect crystal has 3 neighbours at a mean 2.08 Å, is empty, with 2 Hf at 2.25 to 2.30 Å and 1 Lu at 2.31 Å from its middle. The host's other largest moves are O by 0.33 Å and O by 0.31 Å.", "nearest_atoms_Å": ["Lu -0.77 -0.89 -1.11", "S 0.68 0.94 0.23", "O 0.63 0.78 -1.45", "O -1.39 -2.27 -2.55", "O 1.13 -1.82 -0.67", "O -1.81 -2.29 0.19", "Hf 1.99 -1.20 1.10", "O -1.73 0.38 -2.71", "O -2.21 0.46 0.04", "Hf -1.29 1.63 1.64", "O -0.26 0.66 3.20"]}, "Bader_charges_and_volumes_in_HSE06": "Lu +2.21 e and 11.4 Å³; S -0.11 e and 16.8 Å³", "elastic_dipole_eV": {"HSE06": [23.6, 16.5, 14.9, 2.3, 1.0, -3.0], "DD-r²SCAN": [25.1, 17.3, 15.9, 2.7, 0.6, -3.1], "r²SCAN": [24.1, 16.5, 15.0, 2.4, 0.6, -2.8]}, "relaxation_volume_Å3": {"HSE06": 14.2, "DD-r²SCAN": 15.6, "r²SCAN": 15.4}, "relaxation_volume_with_the_Fermi_level_at_the_conduction_band_Å3": {"HSE06": 14.2, "DD-r²SCAN": 16.9, "r²SCAN": 16.3}, "slopes_of_the_formation_energy": {"meV_per_%_of_biaxial_strain": {"(0 0 1)": {"HSE06": -261, "DD-r²SCAN": -270, "r²SCAN": -261}}, "meV_per_%_of_strain_under_uniaxial_stress": {"[1 0 0]": {"HSE06": -149, "DD-r²SCAN": -167, "r²SCAN": -159}}}}, {"charge": -1, "net_spin_μB": 0, "structure_in_HSE06": {"point_group_within_0.1_Å": "1", "in_words": "One S has 2 Hf at 2.38 to 2.39 Å, 1 Lu at 2.63 Å, 4 O at 2.66 to 2.87 Å and 1 Hf at 2.93 Å, and lies 0.84 Å from a site of O, which in the perfect crystal has 3 neighbours at a mean 2.08 Å. One Lu has 6 O at 2.14 to 2.33 Å and 1 S at 2.63 Å, and lies on a site of Hf, which in the perfect crystal has 7 neighbours at a mean 2.15 Å. The host's other largest moves are O by 0.46 Å and O by 0.36 Å.", "nearest_atoms_Å": ["S 0.23 0.15 1.30", "Lu -0.24 -0.17 -1.28", "O 0.96 1.47 -1.96", "O 1.65 -1.18 -0.93", "O -0.93 -1.64 -2.74", "O -1.42 -1.76 -0.07", "O -1.41 0.97 -2.94", "O -1.88 1.12 -0.23", "Hf -0.84 2.26 1.44", "Hf 2.46 -0.65 0.94", "O 1.25 -2.29 1.55", "O -0.13 1.71 3.52", "Hf -1.07 -0.06 3.91"]}, "Bader_charges_and_volumes_in_HSE06": "S -1.21 e and 20.5 Å³; Lu +2.20 e and 11.5 Å³", "elastic_dipole_eV": {"HSE06": [18.5, 24.9, 1.7, 2.4, 3.2, -6.8], "DD-r²SCAN": [19.2, 24.8, 2.3, 2.3, 3.4, -7.0], "r²SCAN": [18.2, 23.8, 2.2, 2.2, 3.3, -6.7]}, "relaxation_volume_Å3": {"HSE06": 8.3, "DD-r²SCAN": 7.7, "r²SCAN": 7.9}, "relaxation_volume_with_the_Fermi_level_at_the_conduction_band_Å3": {"HSE06": 8.2, "DD-r²SCAN": 6.5, "r²SCAN": 7.0}, "slopes_of_the_formation_energy": {"meV_per_%_of_biaxial_strain": {"(0 0 1)": {"HSE06": -407, "DD-r²SCAN": -408, "r²SCAN": -389}}, "meV_per_%_of_strain_under_uniaxial_stress": {"[1 0 0]": {"HSE06": -72, "DD-r²SCAN": -72, "r²SCAN": -70}}}}], "levels": [{"transition": "(+3/+1)", "above_the_valence_band_eV": {"HSE06": 1.7, "DD-r²SCAN": 2.11, "r²SCAN": 0.93}, "growth_of_its_distance_from_the_valence_band_meV_per_GPa": {"HSE06": 8, "DD-r²SCAN": 19, "r²SCAN": 17}, "growth_of_its_distance_from_the_conduction_band_meV_per_GPa": {"HSE06": -7, "DD-r²SCAN": -12, "r²SCAN": -11}}, {"transition": "(+1/-1)", "above_the_valence_band_eV": {"HSE06": 2.35, "DD-r²SCAN": 2.69, "r²SCAN": 1.5}, "growth_of_its_distance_from_the_valence_band_meV_per_GPa": {"HSE06": -18, "DD-r²SCAN": -25, "r²SCAN": -24}, "growth_of_its_distance_from_the_conduction_band_meV_per_GPa": {"HSE06": 19, "DD-r²SCAN": 32, "r²SCAN": 29}}], "agreement_of_the_methods": "Each of the defect's volumes and slopes has 3 methods. Of the 16 that aren't close to zero, they agree on every sign, and their range is a median 13% of the largest size. They agree on the order of the charges' volumes.", "series_in_HSE06": {"hydrostatic_pressure": {"volume_change_%": [-1.5, 0.0, 1.5], "pressure_GPa": [3.05, 0.0, -3.16], "band_gap_eV": [5.732, 5.718, 5.723], "charge_+3": {"change_in_formation_energy_meV": [200, 0, -256], "the_same_at_the_conduction_band_meV": [241, 0, -241], "mean_distance_from_Lu_to_its_5_nearest_O_Å": [2.17, 2.18, 2.192], "mean_distance_from_S_to_its_2_nearest_O_Å": [1.571, 1.574, 1.575]}, "charge_+1": {"change_in_formation_energy_meV": [284, 0, -275], "the_same_at_the_conduction_band_meV": [297, 0, -270], "mean_distance_from_Lu_to_its_6_nearest_O_Å": [2.185, 2.196, 2.208], "mean_distance_from_S_to_its_1_nearest_O_Å": [1.686, 1.686, 1.688]}, "charge_-1": {"change_in_formation_energy_meV": [160, 0, -166], "mean_distance_from_S_to_its_2_nearest_Hf_Å": [2.381, 2.385, 2.387], "mean_distance_from_Lu_to_its_6_nearest_O_Å": [2.233, 2.247, 2.262]}, "(+3/+1)_above_the_valence_band_eV": [1.74, 1.698, 1.688], "(+1/-1)_above_the_valence_band_eV": [2.288, 2.35, 2.405]}, "biaxial_strain_on_(0 0 1)": {"strain_%": [-2.0, -1.0, 0.0, 1.0, 2.0], "stress_GPa": [-8.91, -4.41, 0.0, 4.24, 8.28], "volume_change_per_unit_strain": 1.08, "band_gap_eV": [5.882, 5.782, 5.718, 5.67, 5.63], "rise_of_the_valence_top_beyond_its_mean_slope_meV": [-37, -8, 0, -7, -28], "charge_+3": {"change_in_formation_energy_meV": [389, 222, 0, -272, -589], "the_same_at_the_conduction_band_meV": [880, 413, 0, -417, -854], "mean_distance_from_Lu_to_its_5_nearest_O_Å": [2.165, 2.173, 2.18, 2.188, 2.196], "mean_distance_from_S_to_its_2_nearest_O_Å": [1.569, 1.571, 1.574, 1.575, 1.577]}, "charge_+1": {"change_in_formation_energy_meV": [475, 250, 0, -266, -542], "the_same_at_the_conduction_band_meV": [639, 314, 0, -314, -630], "mean_distance_from_Lu_to_its_6_nearest_O_Å": [2.175, 2.185, 2.196, 2.208, 2.22], "mean_distance_from_S_to_its_1_nearest_O_Å": [1.677, 1.682, 1.686, 1.688, 1.69]}, "charge_-1": {"change_in_formation_energy_meV": [889, 423, 0, -395, -767], "mean_distance_from_S_to_its_2_nearest_Hf_Å": [2.355, 2.37, 2.385, 2.401, 2.419], "mean_distance_from_Lu_to_its_6_nearest_O_Å": [2.224, 2.235, 2.247, 2.259, 2.272]}, "(+3/+1)_above_the_valence_band_eV": [1.741, 1.712, 1.698, 1.701, 1.722], "(+1/-1)_above_the_valence_band_eV": [2.557, 2.437, 2.35, 2.286, 2.238]}, "uniaxial_stress_along_[1 0 0]": {"strain_%": [-1.0, 0.0, 1.0], "stress_GPa": [-2.48, 0.0, 2.59], "volume_change_per_unit_strain": 0.49, "band_gap_eV": [5.737, 5.718, 5.7], "charge_+3": {"change_in_formation_energy_meV": [30, 0, -51], "the_same_at_the_conduction_band_meV": [87, 0, -106], "mean_distance_from_Lu_to_its_5_nearest_O_Å": [2.177, 2.18, 2.184], "mean_distance_from_S_to_its_2_nearest_O_Å": [1.572, 1.574, 1.575]}, "charge_+1": {"change_in_formation_energy_meV": [152, 0, -148], "the_same_at_the_conduction_band_meV": [170, 0, -167], "mean_distance_from_Lu_to_its_6_nearest_O_Å": [2.192, 2.196, 2.201], "mean_distance_from_S_to_its_1_nearest_O_Å": [1.684, 1.686, 1.688]}, "charge_-1": {"change_in_formation_energy_meV": [68, 0, -77], "mean_distance_from_S_to_its_2_nearest_Hf_Å": [2.383, 2.385, 2.388], "mean_distance_from_Lu_to_its_6_nearest_O_Å": [2.243, 2.247, 2.252]}, "(+3/+1)_above_the_valence_band_eV": [1.759, 1.698, 1.649], "(+1/-1)_above_the_valence_band_eV": [2.308, 2.35, 2.386]}}, "run_times": ["HSE06 relaxation and search for lower states of the perfect supercell, in the DFT code (144 atoms): 42 s on one H200.", "HSE06 relaxation and search for lower states, in the DFT code, 3 runs (144 atoms): 44 to 62 s each on one H100.", "HSE06 relaxations and searches for lower states under strain of the perfect supercell, in the DFT code, 2 runs (144 atoms): 76 to 92 s each on one H200.", "HSE06 relaxations and searches for lower states under strain of the perfect supercell, in the DFT code (144 atoms): 138 s on one H100.", "HSE06 relaxations and searches for lower states under strain, in the DFT code, 3 runs (144 atoms): 290 to 315 s each on one H100.", "DD-r²SCAN relaxation and search for lower states of the perfect supercell, in the DFT code (144 atoms): 56 s on one H200.", "DD-r²SCAN relaxation and search for lower states, in the DFT code, 3 runs (144 atoms): 59 to 86 s each on one H100.", "r²SCAN relaxation and search for lower states of the perfect supercell, in the DFT code (144 atoms): 178 s on 16 vCPUs (AMD EPYC).", "r²SCAN relaxation and search for lower states, in the DFT code, 3 runs (144 atoms): 303 to 520 s each on 16 vCPUs (AMD EPYC 9755, Intel Xeon Platinum 8124M)."]}